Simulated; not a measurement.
{"series": "Wet etching by HF with H₃O⁺, with 3 further water molecules: Si(SiH₃)–H, with H or F on the centre", "what_changes": "the number of F groups on the centre", "about": "These values are gathered from the members' own records, and the series may have further members that aren't given here. A pair of members is compared in the methods that have both. The methods disagree on it if two put it in opposite orders, each by more than any stated margin, and it's otherwise too close to tell if one is within that margin. Signs are counted likewise. A percentage is null where the mean size is within the margin. Agreement between methods doesn't show that they're right.", "quantities": [{"quantity": "the free-energy barrier at 25 °C, in kJ/mol, as the largest rise from the separate reactants, their complex or an intermediate", "methods_and_checks": ["Each cluster is a free molecule, whose name gives the bond that breaks after a dash, or as atoms 1 and 2 of its SMILES, and one step's rate isn't a film's etch rate. The functionals' values are def2-TZVPD single points by PySCF 2.15.1, in SMD water unless another continuum is named, on B3LYP-D4's structures, which a learned potential proposed, and with B3LYP-D4's vibrations. Any CCSD(T) is Psi4 1.11's DLPNO, with MP2's correction to the basis limit and ωB97M-V's solvation. The separate reactants are the cluster alone, and the etchant with its waters, each at 1 mol/L but for water, which is pure. Every method's barrier is along the path whose top is the lowest found by ωB97M-V, though it may start from a minimum beside that path, and every method's highest free energy is on that same path, which needn't be the lowest by the other methods. These calculations missed their check against measurements. ωB97M-V's barriers are 13 kJ/mol (17%) off on average for molecules in water, and order 49 of 53 clearly different pairs rightly, but its differences are about as far off as the measured ones are large. Against films' etch rates it's 27 kJ/mol (30%) off for Si, Ge and their compounds, and 44 (54%) too low for metals' oxides. It orders only 24 of 35 clear pairs of films rightly, and wrongly makes nitride faster than silica in dilute HF, and Ge slower than Si in H₂O₂.", "The etchant's parts start together, and the cost of bringing them together from a dilute bath is left out."], "members": [{"member": "SiH₂(SiH₃)–H", "note": "Direct. Its zero leaves out the coming together of HF and H₃O⁺ from a dilute bath, whose free energy is +21 kJ/mol by ωB97M-V at 1 mol/L, from three waters round each.", "ωB97M-V": 99.1, "PBE0-D3(BJ)": 95.5, "r²SCAN-D4": 88.2, "LC-ωPBE-D3(BJ)": 101.3, "CCSD(T)": 108.9, "ωB97M-V in C-PCM": 110.1}, {"member": "Si(SiH₃)F₂–H", "note": "Associative. Its zero leaves out the coming together of HF and H₃O⁺ from a dilute bath, whose free energy is +21 kJ/mol by ωB97M-V at 1 mol/L, from three waters round each.", "ωB97M-V": 66.7, "PBE0-D3(BJ)": 65.0, "r²SCAN-D4": 49.6, "LC-ωPBE-D3(BJ)": 73.4, "CCSD(T)": 73.6, "ωB97M-V in C-PCM": 80.1}], "agreement": {"margin": 4.0, "all methods": {"on_each_member's_sign": {"agree": 2, "disagree": 0}, "on_each_pair's_order": {"agree": 1, "disagree": 0}}, "PBE0-D3(BJ) against ωB97M-V": {"on_each_member's_sign": {"agree": 2, "disagree": 0}, "on_each_pair's_order": {"agree": 1, "disagree": 0}, "mean_difference": -2.65, "mean_absolute_difference_as_percent_of_the_mean_size": 3.2, "mean_absolute_difference_in_changes_between_members_as_percent_of_their_mean_size": 5.9}, "r²SCAN-D4 against ωB97M-V": {"on_each_member's_sign": {"agree": 2, "disagree": 0}, "on_each_pair's_order": {"agree": 1, "disagree": 0}, "mean_difference": -14.0, "mean_absolute_difference_as_percent_of_the_mean_size": 16.9, "mean_absolute_difference_in_changes_between_members_as_percent_of_their_mean_size": 19.1}, "LC-ωPBE-D3(BJ) against ωB97M-V": {"on_each_member's_sign": {"agree": 2, "disagree": 0}, "on_each_pair's_order": {"agree": 1, "disagree": 0}, "mean_difference": 4.45, "mean_absolute_difference_as_percent_of_the_mean_size": 5.4, "mean_absolute_difference_in_changes_between_members_as_percent_of_their_mean_size": 13.9}, "CCSD(T) against ωB97M-V": {"on_each_member's_sign": {"agree": 2, "disagree": 0}, "on_each_pair's_order": {"agree": 1, "disagree": 0}, "mean_difference": 8.35, "mean_absolute_difference_as_percent_of_the_mean_size": 10.1, "mean_absolute_difference_in_changes_between_members_as_percent_of_their_mean_size": 9.0}, "ωB97M-V in C-PCM against ωB97M-V": {"on_each_member's_sign": {"agree": 2, "disagree": 0}, "on_each_pair's_order": {"agree": 1, "disagree": 0}, "mean_difference": 12.2, "mean_absolute_difference_as_percent_of_the_mean_size": 14.7, "mean_absolute_difference_in_changes_between_members_as_percent_of_their_mean_size": 7.4}}}, {"quantity": "the path's highest free energy above the separate reactants at 25 °C, in kJ/mol", "methods_and_checks": ["Each cluster is a free molecule, whose name gives the bond that breaks after a dash, or as atoms 1 and 2 of its SMILES, and one step's rate isn't a film's etch rate. The functionals' values are def2-TZVPD single points by PySCF 2.15.1, in SMD water unless another continuum is named, on B3LYP-D4's structures, which a learned potential proposed, and with B3LYP-D4's vibrations. Any CCSD(T) is Psi4 1.11's DLPNO, with MP2's correction to the basis limit and ωB97M-V's solvation. The separate reactants are the cluster alone, and the etchant with its waters, each at 1 mol/L but for water, which is pure. Every method's barrier is along the path whose top is the lowest found by ωB97M-V, though it may start from a minimum beside that path, and every method's highest free energy is on that same path, which needn't be the lowest by the other methods. These calculations missed their check against measurements. ωB97M-V's barriers are 13 kJ/mol (17%) off on average for molecules in water, and order 49 of 53 clearly different pairs rightly, but its differences are about as far off as the measured ones are large. Against films' etch rates it's 27 kJ/mol (30%) off for Si, Ge and their compounds, and 44 (54%) too low for metals' oxides. It orders only 24 of 35 clear pairs of films rightly, and wrongly makes nitride faster than silica in dilute HF, and Ge slower than Si in H₂O₂.", "The etchant's parts start together, and the cost of bringing them together from a dilute bath is left out."], "members": [{"member": "SiH₂(SiH₃)–H", "ωB97M-V": 99.1, "PBE0-D3(BJ)": 95.5, "r²SCAN-D4": 88.2, "LC-ωPBE-D3(BJ)": 101.3, "CCSD(T)": 108.9, "ωB97M-V in C-PCM": 110.1}, {"member": "Si(SiH₃)F₂–H", "ωB97M-V": 66.7, "PBE0-D3(BJ)": 65.0, "r²SCAN-D4": 49.6, "LC-ωPBE-D3(BJ)": 73.4, "CCSD(T)": 73.6, "ωB97M-V in C-PCM": 80.1}], "agreement": {"margin": 4.0, "all methods": {"on_each_member's_sign": {"agree": 2, "disagree": 0}, "on_each_pair's_order": {"agree": 1, "disagree": 0}}, "PBE0-D3(BJ) against ωB97M-V": {"on_each_member's_sign": {"agree": 2, "disagree": 0}, "on_each_pair's_order": {"agree": 1, "disagree": 0}, "mean_difference": -2.65, "mean_absolute_difference_as_percent_of_the_mean_size": 3.2, "mean_absolute_difference_in_changes_between_members_as_percent_of_their_mean_size": 5.9}, "r²SCAN-D4 against ωB97M-V": {"on_each_member's_sign": {"agree": 2, "disagree": 0}, "on_each_pair's_order": {"agree": 1, "disagree": 0}, "mean_difference": -14.0, "mean_absolute_difference_as_percent_of_the_mean_size": 16.9, "mean_absolute_difference_in_changes_between_members_as_percent_of_their_mean_size": 19.1}, "LC-ωPBE-D3(BJ) against ωB97M-V": {"on_each_member's_sign": {"agree": 2, "disagree": 0}, "on_each_pair's_order": {"agree": 1, "disagree": 0}, "mean_difference": 4.45, "mean_absolute_difference_as_percent_of_the_mean_size": 5.4, "mean_absolute_difference_in_changes_between_members_as_percent_of_their_mean_size": 13.9}, "CCSD(T) against ωB97M-V": {"on_each_member's_sign": {"agree": 2, "disagree": 0}, "on_each_pair's_order": {"agree": 1, "disagree": 0}, "mean_difference": 8.35, "mean_absolute_difference_as_percent_of_the_mean_size": 10.1, "mean_absolute_difference_in_changes_between_members_as_percent_of_their_mean_size": 9.0}, "ωB97M-V in C-PCM against ωB97M-V": {"on_each_member's_sign": {"agree": 2, "disagree": 0}, "on_each_pair's_order": {"agree": 1, "disagree": 0}, "mean_difference": 12.2, "mean_absolute_difference_as_percent_of_the_mean_size": 14.7, "mean_absolute_difference_in_changes_between_members_as_percent_of_their_mean_size": 7.4}}}]}